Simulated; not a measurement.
{"material": "P4/nmm Ba₂OTe(001) on P-3m1 La₂O₃(0001)", "family": "junctions of semiconductors and insulators", "design": {"substrate": "La2O3", "film": "Ba2OTe", "fit": 1}, "method": "One abrupt interface between two stoichiometric slabs in vacuum, at 0 K, with the film strained to the substrate. Indices are on the axes of each space group's standard setting. Each crystal was relaxed beforehand in r²SCAN+rVV10 in VASP. The learned potential PET-MAD ranked its faces and endings, and with D3 chose the arrangement, and but for magnetic metals and some other magnets set the film's thinning and inner displacements and each slab's far face, which DFT holds as they are. r²SCAN+rVV10 in our DFT code (PAW, 480 eV, dipole correction) relaxed up to 6 Å on each side of the interface, and the same atoms of each slab alone, for up to three pairs of endings. The values are those of the pair with the highest work of separation less the cost of its two cuts, which is the potential's less what the bare slabs gain in DFT. Band edges are those of the unstrained bulk crystals in HSE06, plus any spin–orbit shift from r²SCAN in VASP, lined up by the atoms' potentials in each slab's middle, and followed to the interface along any field there.", "check_against_measurements": {"summary": "The valence offsets were compared with published measurements on 103 pairs, whatever face was measured, and the conduction offsets on 40, many of them derived from measured gaps. They were 0.91 and 0.93 eV off (root mean square). Half of the valence offsets were within 0.38 eV, but 19 missed by over 1 eV, and the worst by 3.9 eV. Sorted afterwards, those with a face that is said to be made neutral by a partly filled plane, or with a warning of a field, did no better than predicting no change, and those with a gap of over 6 eV were about 1.2 eV off. The work and the dipole are unchecked. About a fifth of the library was added after this comparison: most of its magnets, ordered alloys and semimetals, every crystal of over 24 atoms, and those with Pr, Nd or a noble gas.", "properties": {"valence offset": {"bar": "missed, with a mean error in a change of 0.92 eV, against a bar of 0.35 and 1.76 for predicting no change", "least_change_taken_as_resolved": "0.95 eV"}, "conduction offset": {"bar": "missed, with a mean error in a change of 0.70 eV, against a bar of 0.35 and 1.42 for predicting no change", "least_change_taken_as_resolved": "0.95 eV"}}}, "warnings": ["Nothing tests how far the two crystals would react in time, or whether this interface could be grown. Other faces, endings or oxygen contents can give very different values."], "substrate": {"formula": "La2O3", "space_group": "P-3m1", "lattice_lengths_A": [3.924, 3.924, 6.077], "face": "(0001)", "cells_in_the_ending": 1, "outer_planes_before_relaxing": "O, La at 0.7 Å, O at 2.1 Å", "on_the_relaxed_bare_face": "each element's outermost atom lies at a depth of 0.0 Å for O and 0.6 Å for La", "hse06_gap_eV": 5.27, "r2scan_rvv10_gap_without_spin_orbit_coupling_eV": 4.18, "spin_orbit_coupling_included": true, "bare_ionisation_energy_eV": 6.37, "bare_electron_affinity_eV": 1.09}, "film": {"formula": "Ba2OTe", "space_group": "P4/nmm", "lattice_lengths_A": [5.042, 5.042, 9.982], "face": "(001)", "cells_in_the_ending": 1, "outer_planes_before_relaxing": "Ba, Te at 0.4 Å, O at 2.4 Å", "on_the_relaxed_bare_face": "each element's outermost atom lies at a depth of 0.0 Å for Ba, 0.4 Å for Te and 2.4 Å for O", "note": "The lattice lengths are the unstrained crystal's, and the bare levels the strained film's.", "hse06_gap_eV": 2.42, "r2scan_rvv10_gap_without_spin_orbit_coupling_eV": 2.1, "spin_orbit_coupling_included": true, "bare_ionisation_energy_eV": 4.2, "bare_electron_affinity_eV": 1.78}, "fit": "5 cells of Ba₂OTe(001) on 9 of La₂O₃(0001), with [110] along [1-100], in 120.0 Å² and 215 atoms; the film is strained by −0.9% and −4.7% in the plane and +1.2% along its normal", "values": {"valence_offset_eV": 1.59, "conduction_offset_eV": -1.27, "work_of_separation_J_per_m2": 0.49, "shortest_distance_across_A": 2.66, "interface_dipole_eV": -0.58, "alignment": "straddling (type I), with the lower conduction edge in Ba₂OTe and the higher valence edge in Ba₂OTe"}, "standard_errors": {}, "definitions": {"valence_offset_eV": "The film's valence edge less the substrate's.", "conduction_offset_eV": "The film's conduction edge less the substrate's.", "work_of_separation_J_per_m2": "The energy to part the interface into two relaxed slabs, with the film still strained.", "shortest_distance_across_A": "The shortest distance between an atom of the substrate and one of the film.", "interface_dipole_eV": "How far joining raises the film's levels against the substrate's, from where a common vacuum level puts them."}, "search": ["the learned potential PET-MAD, with D3's dispersion, relaxed 32 placings, and has a work of separation of 0.57 J/m² for this one", "La₂O₃ ends, before relaxing and in one cell of its face, in O, La at 0.7 Å, O at 2.1 Å", "Ba₂OTe ends, before relaxing and in one cell of its face, in Ba, Te at 0.4 Å, O at 2.4 Å"], "other_endings": [], "bonding": "shortest distance across 2.66 Å (Ba–O, the film's atom first); contacts within 1.17 times their covalent radii and 0.7 Å of both atoms' shortest: Ba–O 4.2 per nm² at 2.66–2.97 Å, Te–La 4.2 per nm² at 3.64–3.96 Å", "structure": {"cell_A": [[0.0, 6.797, 0.0], [-17.658, -3.398, 0.0], [0.0, 0.0, 50.4]], "symbols": "O La O La O O La O La O O La O La O O La O La O O La O La O O La O La O O La O La O O La O La O O La O La O O La O La O O La O La O O La O La O O La O La O O La O La O O La O La O O La O La O O La O La O O La O La O O La O La O O La O La O O La O La O O La O La O O La O La O O La O La O O La O La O O La O La O O La O La O Ba Te O Ba Ba O Te Ba Ba Te O Ba Ba O Te Ba Ba Te O Ba Ba O Te Ba Ba Te O Ba Ba O Te Ba Ba Te O Ba Ba O Te Ba Ba Te O Ba Ba O Te Ba Ba Te O Ba Ba O Te Ba Ba Te O Ba Ba O Te Ba Ba Te O Ba Ba O Te Ba Ba Te O Ba Ba O Te Ba", "substrate_atoms": 135, "positions_from_the_learned_potential_A": [[-15.7, 2.26, 7.12], [-13.74, 1.13, 7.75], [-15.69, 0.01, 9.28], [-15.7, 2.26, 10.78], [-13.73, 1.13, 11.45], [-15.7, 2.27, 13.22], [-13.73, 1.13, 13.87], [-15.7, 0.0, 15.36], [-15.7, 2.27, 16.85], [-13.73, 1.13, 17.51], [-15.65, 2.24, 19.25], [-13.76, 1.05, 19.98], [-15.73, -0.01, 21.65], [-15.8, 2.2, 23.2], [-13.62, 1.13, 23.89], [-11.77, 2.26, 7.12], [-9.81, 1.13, 7.75], [-11.77, 0.01, 9.28], [-11.78, 2.26, 10.78], [-9.81, 1.13, 11.45], [-11.77, 2.27, 13.22], [-9.81, 1.13, 13.87], [-11.77, 0.0, 15.36], [-11.77, 2.27, 16.85], [-9.81, 1.13, 17.51], [-11.8, 2.25, 19.39], [-9.82, 1.19, 19.98], [-12.17, -0.21, 21.52], [-11.85, 2.32, 22.86], [-9.81, 1.19, 22.44], [-13.74, -1.14, 7.12], [-11.78, 4.53, 7.75], [-13.73, 3.4, 9.28], [-13.74, -1.13, 10.78], [-11.77, -2.26, 11.45], [-13.73, -1.13, 13.22], [-11.77, -2.27, 13.87], [-13.73, 3.4, 15.36], [-13.73, -1.13, 16.85], [-11.77, -2.27, 17.51], [-13.78, -1.16, 19.25], [-11.79, -2.22, 19.95], [-13.69, 3.4, 21.63], [-13.64, -1.18, 23.18], [-11.61, 4.46, 23.69], [-7.85, 2.26, 7.12], [-5.89, 1.13, 7.75], [-7.85, 0.01, 9.28], [-7.85, 2.26, 10.78], [-5.88, 1.13, 11.45], [-7.85, 2.27, 13.22], [-5.89, 1.13, 13.87], [-7.85, 0.0, 15.36], [-7.85, 2.27, 16.85], [-5.89, 1.13, 17.51], [-7.83, 2.23, 19.39], [-5.89, 1.0, 20.0], [-7.51, -0.31, 21.56], [-7.8, 2.27, 23.0], [-5.88, 1.13, 23.87], [-9.81, -1.14, 7.12], [-7.85, 4.53, 7.75], [-9.81, 3.4, 9.28], [-9.81, -1.13, 10.78], [-7.85, 4.53, 11.45], [-9.81, -1.13, 13.22], [-7.85, 4.53, 13.87], [-9.81, 3.4, 15.36], [-9.81, -1.13, 16.85], [-7.85, 4.53, 17.51], [-9.81, -1.04, 19.3], [-7.86, 4.56, 19.95], [-9.81, 3.79, 21.35], [-9.77, -1.17, 22.82], [-8.02, 4.42, 23.84], [-3.93, 2.26, 7.12], [-1.96, 1.13, 7.75], [-3.92, 0.01, 9.28], [-3.93, 2.26, 10.78], [-1.96, 1.13, 11.45], [-3.92, 2.27, 13.22], [-1.96, 1.13, 13.87], [-3.92, 0.0, 15.36], [-3.92, 2.27, 16.85], [-1.96, 1.13, 17.51], [-3.95, 2.23, 19.39], [-1.97, 1.2, 19.97], [-4.25, -0.3, 21.56], [-3.96, 2.28, 22.99], [-1.95, 1.19, 22.43], [-5.89, 5.66, 7.12], [-3.93, 4.53, 7.75], [-5.88, 3.4, 9.28], [-5.89, 5.66, 10.78], [-3.92, 4.53, 11.45], [-5.89, 5.66, 13.22], [-3.92, 4.53, 13.87], [-5.89, 3.4, 15.36], [-5.89, 5.66, 16.85], [-3.92, 4.53, 17.51], [-5.89, 5.62, 19.21], [-3.92, 4.56, 19.95], [-5.88, 3.33, 21.75], [-5.88, 5.57, 23.16], [-3.74, 4.42, 23.84], [-0.0, 2.26, 7.12], [-15.7, -2.27, 7.75], [-17.66, -3.39, 9.28], [-0.0, 2.26, 10.78], [-15.69, -2.26, 11.45], [-0.0, 2.27, 13.22], [-15.7, -2.27, 13.87], [0.0, 0.0, 15.36], [-0.0, 2.27, 16.85], [-15.7, -2.27, 17.51], [-17.63, -1.15, 19.4], [-15.67, -2.35, 19.98], [-17.25, 3.17, 21.53], [-17.58, -1.09, 22.87], [-15.79, -2.27, 23.89], [-1.96, 5.66, 7.12], [-0.0, 4.53, 7.75], [-1.96, 3.4, 9.28], [-1.96, 5.66, 10.78], [-17.66, 1.13, 11.45], [-1.96, 5.66, 13.22], [-0.0, 4.53, 13.87], [-1.96, 3.4, 15.36], [-1.96, 5.66, 16.85], [-0.0, 4.53, 17.51], [-1.95, 5.76, 19.3], [-17.65, 1.18, 19.95], [-1.98, 3.78, 21.34], [-2.0, 5.62, 22.81], [-0.17, 4.44, 23.7], [-9.39, 1.38, 43.28], [-12.92, 1.38, 42.92], [-9.39, 1.38, 40.89], [-11.17, -0.33, 39.94], [-11.17, 3.07, 39.94], [-12.93, 1.37, 39.02], [-9.4, 1.37, 36.94], [-12.93, 1.37, 36.56], [-9.4, 1.37, 33.24], [-12.93, 1.37, 32.87], [-9.4, 1.37, 30.79], [-11.16, -0.36, 29.83], [-11.19, 3.08, 29.91], [-12.87, 1.38, 29.01], [-9.46, 1.21, 25.98], [-13.0, 1.42, 26.51], [-16.46, 1.38, 43.28], [-2.33, 4.78, 42.92], [-16.46, 1.38, 40.89], [-0.57, 3.07, 39.94], [-0.57, 6.47, 39.94], [-2.33, 4.77, 39.02], [-16.46, 1.37, 36.94], [-2.34, 4.77, 36.56], [-16.46, 1.37, 33.24], [-2.33, 4.77, 32.87], [-16.46, 1.37, 30.79], [-0.55, 3.08, 29.91], [-0.56, 6.43, 29.83], [-2.36, 4.71, 28.87], [-16.44, 1.43, 26.98], [-2.34, 4.6, 26.39], [-12.92, -2.02, 43.28], [-16.45, -2.02, 42.92], [-12.93, -2.02, 40.89], [-14.7, 3.07, 39.94], [-14.7, -0.33, 39.94], [-16.46, -2.03, 39.02], [-12.93, -2.03, 36.94], [-16.46, -2.03, 36.56], [-12.93, -2.03, 33.24], [-16.46, -2.03, 32.87], [-12.93, -2.03, 30.79], [-14.71, 3.08, 29.87], [-14.68, -0.31, 29.87], [-16.53, -2.02, 29.01], [-12.95, -1.97, 26.98], [-16.39, -1.98, 26.51], [-5.86, 4.78, 43.28], [-9.39, 4.78, 42.92], [-5.86, 4.78, 40.89], [-7.63, 3.07, 39.94], [-7.64, -0.33, 39.94], [-9.4, 4.77, 39.02], [-5.87, 4.77, 36.94], [-9.4, 4.77, 36.56], [-5.87, 4.77, 33.24], [-9.4, 4.77, 32.87], [-5.87, 4.77, 30.79], [-7.62, 3.07, 29.9], [-7.63, -0.37, 29.86], [-9.37, 4.71, 28.88], [-5.87, 4.76, 26.99], [-9.39, 4.6, 26.4], [-2.33, 1.38, 43.28], [-5.86, 1.38, 42.92], [-2.33, 1.38, 40.89], [-4.1, -0.33, 39.94], [-4.11, 3.07, 39.94], [-5.87, 1.37, 39.02], [-2.34, 1.37, 36.94], [-5.87, 1.37, 36.56], [-2.33, 1.37, 33.24], [-5.86, 1.37, 32.87], [-2.33, 1.37, 30.79], [-4.1, -0.37, 29.85], [-4.12, 3.07, 29.9], [-5.86, 1.35, 29.0], [-2.27, 1.21, 25.94], [-5.86, 1.34, 26.49]], "relaxed_positions_A": [[-15.7, 2.26, 7.12], [-13.74, 1.13, 7.75], [-15.69, 0.01, 9.28], [-15.7, 2.26, 10.78], [-13.73, 1.13, 11.45], [-15.7, 2.27, 13.22], [-13.73, 1.13, 13.87], [-15.7, 0.0, 15.36], [-15.7, 2.27, 16.85], [-13.73, 1.13, 17.51], [-15.66, 2.23, 19.25], [-13.77, 1.05, 19.98], [-15.67, -0.03, 21.62], [-15.76, 2.22, 23.16], [-13.63, 1.13, 23.85], [-11.77, 2.26, 7.12], [-9.81, 1.13, 7.75], [-11.77, 0.01, 9.28], [-11.78, 2.26, 10.78], [-9.81, 1.13, 11.45], [-11.77, 2.27, 13.22], [-9.81, 1.13, 13.87], [-11.77, 0.0, 15.36], [-11.77, 2.27, 16.85], [-9.81, 1.13, 17.51], [-11.79, 2.26, 19.41], [-9.81, 1.2, 20.0], [-12.13, -0.18, 21.49], [-11.84, 2.3, 22.84], [-9.82, 1.18, 22.53], [-13.74, -1.14, 7.12], [-11.78, 4.53, 7.75], [-13.73, 3.4, 9.28], [-13.74, -1.13, 10.78], [-11.77, -2.26, 11.45], [-13.73, -1.13, 13.22], [-11.77, -2.27, 13.87], [-13.73, 3.4, 15.36], [-13.73, -1.13, 16.85], [-11.77, -2.27, 17.51], [-13.77, -1.16, 19.25], [-11.78, -2.22, 19.96], [-13.76, 3.37, 21.61], [-13.67, -1.17, 23.16], [-11.65, 4.47, 23.61], [-7.85, 2.26, 7.12], [-5.89, 1.13, 7.75], [-7.85, 0.01, 9.28], [-7.85, 2.26, 10.78], [-5.88, 1.13, 11.45], [-7.85, 2.27, 13.22], [-5.89, 1.13, 13.87], [-7.85, 0.0, 15.36], [-7.85, 2.27, 16.85], [-5.89, 1.13, 17.51], [-7.83, 2.24, 19.38], [-5.89, 1.01, 20.01], [-7.54, -0.26, 21.53], [-7.81, 2.29, 22.99], [-5.88, 1.15, 23.83], [-9.81, -1.14, 7.12], [-7.85, 4.53, 7.75], [-9.81, 3.4, 9.28], [-9.81, -1.13, 10.78], [-7.85, 4.53, 11.45], [-9.81, -1.13, 13.22], [-7.85, 4.53, 13.87], [-9.81, 3.4, 15.36], [-9.81, -1.13, 16.85], [-7.85, 4.53, 17.51], [-9.81, -1.04, 19.32], [-7.84, 4.55, 19.95], [-9.78, 3.71, 21.35], [-9.78, -1.17, 22.8], [-8.0, 4.46, 23.79], [-3.93, 2.26, 7.12], [-1.96, 1.13, 7.75], [-3.92, 0.01, 9.28], [-3.93, 2.26, 10.78], [-1.96, 1.13, 11.45], [-3.92, 2.27, 13.22], [-1.96, 1.13, 13.87], [-3.92, 0.0, 15.36], [-3.92, 2.27, 16.85], [-1.96, 1.13, 17.51], [-3.94, 2.24, 19.38], [-1.97, 1.19, 20.0], [-4.23, -0.26, 21.53], [-3.95, 2.29, 22.99], [-1.95, 1.18, 22.53], [-5.89, 5.66, 7.12], [-3.93, 4.53, 7.75], [-5.88, 3.4, 9.28], [-5.89, 5.66, 10.78], [-3.92, 4.53, 11.45], [-5.89, 5.66, 13.22], [-3.92, 4.53, 13.87], [-5.89, 3.4, 15.36], [-5.89, 5.66, 16.85], [-3.92, 4.53, 17.51], [-5.89, 5.63, 19.21], [-3.93, 4.55, 19.95], [-5.89, 3.36, 21.69], [-5.88, 5.6, 23.16], [-3.77, 4.46, 23.79], [-0.0, 2.26, 7.12], [-15.7, -2.27, 7.75], [-17.66, -3.39, 9.28], [-0.0, 2.26, 10.78], [-15.69, -2.26, 11.45], [0.0, 2.27, 13.22], [-15.7, -2.27, 13.87], [0.0, 0.0, 15.36], [0.0, 2.27, 16.85], [-15.7, -2.27, 17.51], [-17.64, -1.14, 19.41], [-15.66, -2.35, 19.99], [-17.3, 3.21, 21.5], [-17.59, -1.1, 22.85], [-15.79, -2.27, 23.85], [-1.96, 5.66, 7.12], [-0.0, 4.53, 7.75], [-1.96, 3.4, 9.28], [-1.96, 5.66, 10.78], [-17.66, 1.13, 11.45], [-1.96, 5.66, 13.22], [0.0, 4.53, 13.87], [-1.96, 3.4, 15.36], [-1.96, 5.66, 16.85], [0.0, 4.53, 17.51], [-1.96, 5.75, 19.32], [-17.65, 1.18, 19.96], [-1.99, 3.71, 21.35], [-1.99, 5.63, 22.8], [-0.12, 4.47, 23.61], [-9.4, 1.37, 43.29], [-12.92, 1.37, 42.94], [-9.4, 1.37, 40.9], [-11.17, -0.33, 39.95], [-11.17, 3.06, 39.95], [-12.93, 1.36, 39.03], [-9.4, 1.37, 36.95], [-12.94, 1.36, 36.58], [-9.4, 1.36, 33.26], [-12.93, 1.36, 32.88], [-9.4, 1.36, 30.8], [-11.17, -0.37, 29.83], [-11.18, 3.07, 29.9], [-12.87, 1.37, 28.99], [-9.44, 1.23, 26.07], [-13.01, 1.4, 26.5], [-16.46, 1.37, 43.29], [-2.33, 4.77, 42.94], [-16.46, 1.37, 40.9], [-0.57, 3.06, 39.95], [-0.58, 6.46, 39.95], [-2.34, 4.76, 39.03], [-16.47, 1.37, 36.95], [-2.34, 4.76, 36.58], [-16.46, 1.36, 33.26], [-2.33, 4.76, 32.88], [-16.46, 1.36, 30.8], [-0.55, 3.07, 29.9], [-0.57, 6.42, 29.83], [-2.36, 4.7, 28.86], [-16.44, 1.41, 26.97], [-2.35, 4.62, 26.39], [-12.93, -2.03, 43.29], [-16.46, -2.03, 42.94], [-12.93, -2.03, 40.9], [-14.7, 3.06, 39.95], [-14.7, -0.33, 39.95], [-16.46, -2.03, 39.03], [-12.93, -2.03, 36.95], [-16.47, -2.03, 36.58], [-12.93, -2.03, 33.26], [-16.46, -2.03, 32.88], [-12.93, -2.03, 30.8], [-14.71, 3.07, 29.87], [-14.69, -0.32, 29.87], [-16.53, -2.03, 29.0], [-12.96, -1.99, 26.97], [-16.4, -2.0, 26.5], [-5.86, 4.77, 43.29], [-9.39, 4.77, 42.94], [-5.86, 4.77, 40.9], [-7.64, 3.06, 39.95], [-7.64, -0.33, 39.95], [-9.4, 4.76, 39.03], [-5.87, 4.76, 36.95], [-9.4, 4.76, 36.58], [-5.87, 4.76, 33.26], [-9.4, 4.76, 32.88], [-5.87, 4.76, 30.8], [-7.62, 3.06, 29.89], [-7.64, -0.37, 29.85], [-9.38, 4.7, 28.87], [-5.87, 4.76, 26.97], [-9.39, 4.62, 26.39], [-2.33, 1.37, 43.29], [-5.86, 1.37, 42.94], [-2.33, 1.37, 40.9], [-4.11, -0.33, 39.95], [-4.11, 3.06, 39.95], [-5.87, 1.36, 39.03], [-2.34, 1.37, 36.95], [-5.87, 1.36, 36.58], [-2.34, 1.36, 33.26], [-5.87, 1.36, 32.88], [-2.34, 1.36, 30.8], [-4.1, -0.38, 29.85], [-4.12, 3.06, 29.89], [-5.87, 1.33, 28.99], [-2.3, 1.23, 26.06], [-5.87, 1.34, 26.49]], "largest_force_eV_per_A": 0.035}, "run_times": ["structure search with the learned potential PET-MAD and D3 (215 atoms): 384 s on 16 vCPUs (AMD EPYC).", "r²SCAN+rVV10 potentials and edges of a bulk crystal in our DFT code, 2 runs (5 to 8 atoms): 6 s each on 16 vCPUs (AMD EPYC).", "HSE06 band edges of a bulk crystal in our DFT code, 2 runs (5 to 8 atoms): 7 to 8 s each on 16 vCPUs (AMD EPYC).", "r²SCAN+rVV10 relaxation of a slab in our DFT code, 3 runs (80 to 215 atoms): 143 to 2,833 s each on 16 vCPUs (AMD EPYC, Intel Xeon).", "r²SCAN+rVV10 single point of a slab in our DFT code, 3 runs (80 to 215 atoms): 58 to 659 s each on 16 vCPUs (AMD EPYC, Intel Xeon)."]}